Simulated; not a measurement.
{"series": "C at the grain boundaries of Nb (bcc)", "what_changes": "the boundary", "about": "These values are gathered from the members' own records, and the series may have further members that aren't given here. A pair of members is compared in the methods that have both. The methods disagree on it if two put it in opposite orders, each by more than any stated margin, and it's otherwise too close to tell if one is within that margin. Signs are counted likewise. A percentage is null where the mean size is within the margin. Agreement between methods doesn't show that they're right.", "quantities": [{"quantity": "segregation energy, in eV: the guest's lowest form at the boundary less its lowest in the bulk, so negative where it's bound"}, {"quantity": "change in the ideal work of separation, in eV for each guest, when the boundary is parted into two free faces, with the guest in its lowest form on or just under either face", "methods_and_checks": ["r²SCAN relaxations, from a learned potential's search, with the other methods as single points on those structures, scaled to their own lattices. They're at 0 K, with one guest in a small periodic cell. In our tests on 14 cases in metals, twice the area moved the lowest segregation energy by 0.04 eV on average (6% of the mean size, and at most 0.20 eV), and the change in the work of separation by 0.05 eV on average (5% of the mean size, and at most 0.39 eV). Harder searches on other potentials found a form over 0.05 eV lower, in the bulk or at the boundary, in none of 40 random cases, and on the faces in 1 of 40. This sort passed its lab check, of the sign of a guest's effect on cohesion in metals. Most of those measurements are loose, and the size of the change is unchecked."], "members": [{"member": "Σ5 (310)[001] symmetric tilt boundary", "note": "A form that counts at the boundary moves three or more of the host's atoms by over 0.6 Å in this narrow cell, so its energy may depend on the coverage. In its lowest form at the boundary the two sides have sheared by 0.6 Å, which one atom couldn't do to a wide boundary, so its energy depends on the cell's coverage.", "r²SCAN": 0.82, "PBEsol": 0.96, "RPBE": 0.71}, {"member": "Σ5 (210)[001] symmetric tilt boundary", "r²SCAN": 0.49, "PBEsol": 0.58, "RPBE": 0.45}, {"member": "Σ3 (111)[1-10] symmetric tilt boundary", "note": "In r²SCAN, on the faces, the cell without the guest is magnetic, which may be an artefact.", "r²SCAN": 0.55, "PBEsol": 0.6, "RPBE": 0.57}], "agreement": {"margin": 0.05, "all methods": {"on_each_member's_sign": {"agree": 3, "disagree": 0}, "on_each_pair's_order": {"agree": 2, "disagree": 0, "too_close_to_tell": 1}}, "PBEsol against r²SCAN": {"on_each_member's_sign": {"agree": 3, "disagree": 0}, "on_each_pair's_order": {"agree": 2, "disagree": 0, "too_close_to_tell": 1}, "mean_difference": 0.0933, "mean_absolute_difference_as_percent_of_the_mean_size": 15.1, "mean_absolute_difference_in_changes_between_members_as_percent_of_their_mean_size": 27.3}, "RPBE against r²SCAN": {"on_each_member's_sign": {"agree": 3, "disagree": 0}, "on_each_pair's_order": {"agree": 3, "disagree": 0}, "mean_difference": -0.0433, "mean_absolute_difference_as_percent_of_the_mean_size": 9.1, "mean_absolute_difference_in_changes_between_members_as_percent_of_their_mean_size": 39.4}}}]}